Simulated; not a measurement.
{"formula": "Fr2CdBr2Cl2", "space_group": "I4/mmm", "property": "effective masses", "method": {"name": "r²SCAN+rVV10 without spin–orbit coupling or phonons, as the bare bands' conductivity masses, averaged over each edge's carriers at 300 K", "program": "The DFT code and BoltzTraP2 26.3.1"}, "notes": ["A carrier's mass is the harmonic mean over directions.", "The distance to the next band is the least at one k-point, among the states within 0.1 eV of the edge.", "Spin–orbit coupling on its heavy atoms can change the masses markedly.", "Coordinates of k are in the reciprocal axes of the conventional cell.", "The remaining notes are on the crystal's structure and ground state.", "Nearly all the compounds of Fr from which the hull is built are copies of like elements' compounds, so a missing competing phase is likelier than usual.", "The gap of a halide in r²SCAN+rVV10 is typically 25 to 35% too narrow, by our tests.", "With spin–orbit coupling a gap in r²SCAN+rVV10 is usually too narrow, so it needn't be nearer the real one than the gap without."], "caution": "Some of these results are doubtful; see the notes after them.", "values": {"electron_mass_mₑ": 0.46, "electron_masses_by_direction_mₑ": {"in the ab plane": 0.43, "along c": 0.53}, "electron_density_of_states_mass_mₑ": 0.45, "effective_density_of_conduction_states_at_300_K_per_cm3": 7.5e+18, "conduction_bottom_at": "Γ", "distance_to_the_next_conduction_band_eV": 2.07, "hole_mass_mₑ": 3.7, "hole_masses_by_direction_mₑ": {"in the ab plane": 2.9, "along c": 8.5}, "hole_density_of_states_mass_mₑ": 5.8, "effective_density_of_valence_states_at_300_K_per_cm3": 3.5e+20, "valence_top_at": "zone-boundary point k = (0.5, 0.5, 0)", "distance_to_the_next_valence_band_eV": 0.04}, "structure": {"cell": {"a": 5.338, "c": 17.688}, "sites": [["Fr", "4e", 0, 0, 0.3623], ["Cd", "2a", 0, 0, 0], ["Br", "4e", 0, 0, 0.1541], ["Cl", "4c", 0, 0.5, 0]], "relaxed_in": "r²SCAN+rVV10", "starting_structure": "a guess, made by putting other elements into another crystal's structure, with its cell estimated from like compounds, by learned potentials and a fit to DFT's volumes"}, "ground_state": {"method": "r²SCAN+rVV10", "program": "dft", "energy_above_hull_meV_per_atom": 0, "magnetic_order": "none"}, "notes_on_the_results": {"on_the_method": {"known_error": "We have no test on bands as narrow as its holes', whose masses depend strongly on the functional, and whose real carriers often hop as small polarons, while in our tests the electrons' masses of 12 semiconductors were 8% off HSE06's."}}, "run_times": {"this_property": ["r²SCAN+rVV10 single point with band energies, 2 runs (7 atoms, 36 k-points): 21 s (bands at 16 k-points) and 29 s (bands at 30 k-points) on 4 vCPUs (Intel Xeon).", "r²SCAN+rVV10 single point with band energies, 4 runs (7 atoms, 36 k-points): from 7 s (bands at 185 k-points) to 11 s (bands at 320 k-points) on 16 vCPUs (AMD EPYC), summing to 37 s.", "BoltzTraP2, band interpolation and Boltzmann transport (7 atoms, 7 bands, 452 irreducible k-points): 12 s on 4 vCPUs (Intel Xeon).", "Together these used 14 vCPU-minutes."]}}